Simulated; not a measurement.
{"series": "Adsorption of the compounds MMe2(OiPr) on hydroxylated α-Al₂O₃(0001), with 15.3 bridging OH per nm²", "what_changes": "the central atom M", "about": "These values are gathered from the members' own records, and the series may have further members that aren't given here. A pair of members is compared in the methods that have both. The methods disagree on it if two put it in opposite orders, each by more than any stated margin, and it's otherwise too close to tell if one is within that margin. Signs are counted likewise. A percentage is null where the mean size is within the margin. Agreement between methods doesn't show that they're right.", "quantities": [{"quantity": "adsorption energy, in eV", "methods_and_checks": ["Plane-wave PAW DFT, with one adsorbate in a periodic slab's cell. A learned potential proposed the poses, r²SCAN+rVV10 relaxed the best, and the other functionals took its lowest structure, which they relaxed again on metals and left as it was elsewhere, so another form may be lower in them. Each value is for the lowest structure found in which the adsorbate stays whole, counted from the clean slab and the free adsorbate, and is negative for binding. A member that reacted in every start, or in effect in its lowest structure, is missing. Reactions weren't searched for and no barrier was calculated, so a member with no remark on a lower product may be only metastable too. Members can also differ in their cell, as each one's coverage shows, and unlike surfaces in their slab's thickness and in how fully they're ended."], "members": [{"member": "AlMe2(OiPr)", "note": "0.7 per nm²; Al bonded to the surface's O at 1.91 Å, hydrogen-bonded; counted from the monomer, though its vapour can be largely dimers; its class is unchecked against measurements", "r²SCAN+rVV10": -2.25, "rev-vdW-DF2": -2.01, "RPBE-D3": -1.98, "HSE06-D3": -2.35, "ωB97M-V": -2.21}, {"member": "GaMe2(OiPr)", "note": "0.7 per nm²; Ga bonded to the surface's O at 2.04 Å, hydrogen-bonded; counted from the monomer, though its vapour can be largely dimers; its class is unchecked against measurements", "r²SCAN+rVV10": -1.82, "rev-vdW-DF2": -1.57, "RPBE-D3": -1.55, "HSE06-D3": -1.91, "ωB97M-V": -1.8}, {"member": "InMe2(OiPr)", "note": "0.7 per nm²; In bonded to the surface's O at 2.25 Å, hydrogen-bonded; counted from the monomer, though its vapour can be largely dimers; its class is unchecked against measurements", "r²SCAN+rVV10": -2.04, "rev-vdW-DF2": -1.77, "RPBE-D3": -1.76, "HSE06-D3": -2.15, "ωB97M-V": -2.04}], "agreement": {"margin": 0.05, "all methods": {"on_each_member's_sign": {"agree": 3, "disagree": 0}, "on_each_pair's_order": {"agree": 3, "disagree": 0}}, "rev-vdW-DF2 against r²SCAN+rVV10": {"on_each_member's_sign": {"agree": 3, "disagree": 0}, "on_each_pair's_order": {"agree": 3, "disagree": 0}, "mean_difference": 0.253, "mean_absolute_difference_as_percent_of_the_mean_size": 12.4, "mean_absolute_difference_in_changes_between_members_as_percent_of_their_mean_size": 7.0}, "RPBE-D3 against r²SCAN+rVV10": {"on_each_member's_sign": {"agree": 3, "disagree": 0}, "on_each_pair's_order": {"agree": 3, "disagree": 0}, "mean_difference": 0.273, "mean_absolute_difference_as_percent_of_the_mean_size": 13.4, "mean_absolute_difference_in_changes_between_members_as_percent_of_their_mean_size": 2.3}, "HSE06-D3 against r²SCAN+rVV10": {"on_each_member's_sign": {"agree": 3, "disagree": 0}, "on_each_pair's_order": {"agree": 3, "disagree": 0}, "mean_difference": -0.1, "mean_absolute_difference_as_percent_of_the_mean_size": 4.9, "mean_absolute_difference_in_changes_between_members_as_percent_of_their_mean_size": 4.7}, "ωB97M-V against r²SCAN+rVV10": {"on_each_member's_sign": {"agree": 3, "disagree": 0}, "on_each_pair's_order": {"agree": 3, "disagree": 0}, "mean_difference": 0.02, "mean_absolute_difference_as_percent_of_the_mean_size": 1.0, "mean_absolute_difference_in_changes_between_members_as_percent_of_their_mean_size": 9.3}}}]}